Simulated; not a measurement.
{"series": "Selective deposition: each precursor on a layer of NMe₃ [trimethylamine] on bare W(110)", "what_changes": "the precursor", "about": "These values are gathered from the members' own records, and the series may have further members that aren't given here. A pair of members is compared in the methods that have both. The methods disagree on it if two put it in opposite orders, each by more than any stated margin, and it's otherwise too close to tell if one is within that margin. Signs are counted likewise. A percentage is null where the mean size is within the margin. Agreement between methods doesn't show that they're right.", "quantities": [{"quantity": "the whole precursor's adsorption energy on the full layer, in eV", "methods_and_checks": ["Plane-wave PAW DFT on slabs in the DFT code. Learned potentials proposed the structures, r²SCAN+rVV10 converged them, and any other method is a single point on those. Energies have no zero-point terms. Each member has the fastest of its searched reactions, by transition-state theory at 250 °C and 10 Pa, so the sort can change along the series. A product can fall back until its by-product leaves, or until a further step uses it up, which is assumed to take a second. An H atom that splits off an arriving molecule on a metal is assumed not to return. The layer is one packing in a small periodic cell, on an ideal slab, and a missing molecule repeats in every cell. A real layer has a range of gaps, and boundaries and dirt, and can spread aside to make room. A co-reactant can also change it, as by hydrolysing a silane's remaining ligands. So these numbers don't say whether a real film grows. No barrier in a layer has been checked against a measurement. Forty cases on layers were searched again, from another seed and with twice the effort. In r²SCAN+rVV10, 76 bound states moved by 0.06 eV on average (5% of the binding), and three were lower by 0.2 to 0.9 eV. 126 reactions' tops moved by 0.15 eV (13% of their mean distance from the gas's level): 12 were lower by 0.2 to 1.3 eV, and 14 higher by 0.2 to 1.0. So the fastest rate at 250 °C moved over a hundredfold on 17 of 75 faces. Both searches share their potentials and their rules for sites, and can miss the same path. These are calculated steps on ideal slabs, and no forecast of whether or where a film grows, even where the methods agree. A rule that we built on such steps called 22 of 50 published cases of selective deposition rightly (44%), where always saying “no selectivity” gets 25."], "members": [{"member": "Hf(NMe₂)₄ [tetrakis(dimethylamido)hafnium]", "r²SCAN+rVV10": -0.75, "rev-vdW-DF2": -0.61, "optB88-vdW": -0.86}, {"member": "HfCl₄ [hafnium tetrachloride]", "note": "It binds more strongly beyond a barrier to its entry.", "r²SCAN+rVV10": -0.52, "rev-vdW-DF2": -0.41, "optB88-vdW": -0.56}, {"member": "HfCp(NMe₂)₃ [(cyclopentadienyl)tris(dimethylamido)hafnium]", "r²SCAN+rVV10": -0.77, "rev-vdW-DF2": -0.63, "optB88-vdW": -0.87}, {"member": "Mo(CO)₆ [hexacarbonylmolybdenum]", "r²SCAN+rVV10": -0.5, "rev-vdW-DF2": -0.4, "optB88-vdW": -0.58}, {"member": "MoCl₅ [molybdenum pentachloride]", "r²SCAN+rVV10": -3.75, "rev-vdW-DF2": -3.42, "optB88-vdW": -3.5}], "agreement": {"margin": 0.1, "all methods": {"on_each_member's_sign": {"agree": 5, "disagree": 0}, "on_each_pair's_order": {"agree": 8, "disagree": 0, "too_close_to_tell": 2}}, "rev-vdW-DF2 against r²SCAN+rVV10": {"on_each_member's_sign": {"agree": 5, "disagree": 0}, "on_each_pair's_order": {"agree": 8, "disagree": 0, "too_close_to_tell": 2}, "mean_difference": 0.164, "mean_absolute_difference_as_percent_of_the_mean_size": 13.0, "mean_absolute_difference_in_changes_between_members_as_percent_of_their_mean_size": 7.3}, "optB88-vdW against r²SCAN+rVV10": {"on_each_member's_sign": {"agree": 5, "disagree": 0}, "on_each_pair's_order": {"agree": 8, "disagree": 0, "too_close_to_tell": 2}, "mean_difference": -0.016, "mean_absolute_difference_as_percent_of_the_mean_size": 9.2, "mean_absolute_difference_in_changes_between_members_as_percent_of_their_mean_size": 11.6}}}, {"quantity": "the energy of the fastest reaction's top on the full layer, from the reactants, in eV", "methods_and_checks": ["Plane-wave PAW DFT on slabs in the DFT code. Learned potentials proposed the structures, r²SCAN+rVV10 converged them, and any other method is a single point on those. Energies have no zero-point terms. Each member has the fastest of its searched reactions, by transition-state theory at 250 °C and 10 Pa, so the sort can change along the series. A product can fall back until its by-product leaves, or until a further step uses it up, which is assumed to take a second. An H atom that splits off an arriving molecule on a metal is assumed not to return. The layer is one packing in a small periodic cell, on an ideal slab, and a missing molecule repeats in every cell. A real layer has a range of gaps, and boundaries and dirt, and can spread aside to make room. A co-reactant can also change it, as by hydrolysing a silane's remaining ligands. So these numbers don't say whether a real film grows. No barrier in a layer has been checked against a measurement. Forty cases on layers were searched again, from another seed and with twice the effort. In r²SCAN+rVV10, 76 bound states moved by 0.06 eV on average (5% of the binding), and three were lower by 0.2 to 0.9 eV. 126 reactions' tops moved by 0.15 eV (13% of their mean distance from the gas's level): 12 were lower by 0.2 to 1.3 eV, and 14 higher by 0.2 to 1.0. So the fastest rate at 250 °C moved over a hundredfold on 17 of 75 faces. Both searches share their potentials and their rules for sites, and can miss the same path. These are calculated steps on ideal slabs, and no forecast of whether or where a film grows, even where the methods agree. A rule that we built on such steps called 22 of 50 published cases of selective deposition rightly (44%), where always saying “no selectivity” gets 25."], "members": [{"member": "Hf(NMe₂)₄ [tetrakis(dimethylamido)hafnium]", "note": "Hf(NMe₂)₄ → C₈H₂₃HfN₄* + H*, by C–H scission. Somewhere on its path inhibitors have moved across the face, with no barrier calculated for that.", "r²SCAN+rVV10": 0.23, "rev-vdW-DF2": 0.47, "optB88-vdW": 0.26}, {"member": "HfCl₄ [hafnium tetrachloride]", "note": "HfCl₄ → HfCl₃* + Cl*. Its top is a constrained structure, and no saddle. Somewhere on its path inhibitors have moved across the face, with no barrier calculated for that.", "r²SCAN+rVV10": -0.3, "rev-vdW-DF2": -0.09, "optB88-vdW": -0.33}, {"member": "HfCp(NMe₂)₃ [(cyclopentadienyl)tris(dimethylamido)hafnium]", "note": "HfCp(NMe₂)₃ → C₁₁H₂₂HfN₃* + H*, by C–H scission. Its product has a HfC₁₁H₂₂N₃ with no bond to the face or the layer. Whether that would stay wasn't calculated. Somewhere on its path inhibitors have moved across the face, with no barrier calculated for that.", "r²SCAN+rVV10": 0.9, "rev-vdW-DF2": 1.1, "optB88-vdW": 0.84}, {"member": "MoCl₅ [molybdenum pentachloride]", "note": "MoCl₅ → MoCl₄* + Cl*.", "r²SCAN+rVV10": -3.48, "rev-vdW-DF2": -3.15, "optB88-vdW": -3.25}], "agreement": {"margin": 0.1, "all methods": {"on_each_member's_sign": {"agree": 3, "disagree": 0, "too_close_to_tell": 1}, "on_each_pair's_order": {"agree": 6, "disagree": 0}}, "rev-vdW-DF2 against r²SCAN+rVV10": {"on_each_member's_sign": {"agree": 3, "disagree": 0, "too_close_to_tell": 1}, "on_each_pair's_order": {"agree": 6, "disagree": 0}, "mean_difference": 0.245, "mean_absolute_difference_as_percent_of_the_mean_size": 20.0, "mean_absolute_difference_in_changes_between_members_as_percent_of_their_mean_size": 3.1}, "optB88-vdW against r²SCAN+rVV10": {"on_each_member's_sign": {"agree": 4, "disagree": 0}, "on_each_pair's_order": {"agree": 6, "disagree": 0}, "mean_difference": 0.0425, "mean_absolute_difference_as_percent_of_the_mean_size": 7.1, "mean_absolute_difference_in_changes_between_members_as_percent_of_their_mean_size": 6.8}}}, {"quantity": "the whole precursor's adsorption energy on the layer with one molecule missing, in eV", "methods_and_checks": ["Plane-wave PAW DFT on slabs in the DFT code. Learned potentials proposed the structures, r²SCAN+rVV10 converged them, and any other method is a single point on those. Energies have no zero-point terms. Each member has the fastest of its searched reactions, by transition-state theory at 250 °C and 10 Pa, so the sort can change along the series. A product can fall back until its by-product leaves, or until a further step uses it up, which is assumed to take a second. An H atom that splits off an arriving molecule on a metal is assumed not to return. The layer is one packing in a small periodic cell, on an ideal slab, and a missing molecule repeats in every cell. A real layer has a range of gaps, and boundaries and dirt, and can spread aside to make room. A co-reactant can also change it, as by hydrolysing a silane's remaining ligands. So these numbers don't say whether a real film grows. No barrier in a layer has been checked against a measurement. Forty cases on layers were searched again, from another seed and with twice the effort. In r²SCAN+rVV10, 76 bound states moved by 0.06 eV on average (5% of the binding), and three were lower by 0.2 to 0.9 eV. 126 reactions' tops moved by 0.15 eV (13% of their mean distance from the gas's level): 12 were lower by 0.2 to 1.3 eV, and 14 higher by 0.2 to 1.0. So the fastest rate at 250 °C moved over a hundredfold on 17 of 75 faces. Both searches share their potentials and their rules for sites, and can miss the same path. These are calculated steps on ideal slabs, and no forecast of whether or where a film grows, even where the methods agree. A rule that we built on such steps called 22 of 50 published cases of selective deposition rightly (44%), where always saying “no selectivity” gets 25."], "members": [{"member": "Hf(NMe₂)₄ [tetrakis(dimethylamido)hafnium]", "r²SCAN+rVV10": -0.9, "rev-vdW-DF2": -0.73, "optB88-vdW": -1.01}, {"member": "HfCl₄ [hafnium tetrachloride]", "r²SCAN+rVV10": -0.56, "rev-vdW-DF2": -0.48, "optB88-vdW": -0.66}, {"member": "HfCp(NMe₂)₃ [(cyclopentadienyl)tris(dimethylamido)hafnium]", "r²SCAN+rVV10": -1.08, "rev-vdW-DF2": -0.92, "optB88-vdW": -1.22}, {"member": "Mo(CO)₆ [hexacarbonylmolybdenum]", "r²SCAN+rVV10": -0.65, "rev-vdW-DF2": -0.48, "optB88-vdW": -0.7}, {"member": "MoCl₅ [molybdenum pentachloride]", "r²SCAN+rVV10": -4.7, "rev-vdW-DF2": -4.07, "optB88-vdW": -4.12}], "agreement": {"margin": 0.1, "all methods": {"on_each_member's_sign": {"agree": 5, "disagree": 0}, "on_each_pair's_order": {"agree": 9, "disagree": 0, "too_close_to_tell": 1}}, "rev-vdW-DF2 against r²SCAN+rVV10": {"on_each_member's_sign": {"agree": 5, "disagree": 0}, "on_each_pair's_order": {"agree": 9, "disagree": 0, "too_close_to_tell": 1}, "mean_difference": 0.242, "mean_absolute_difference_as_percent_of_the_mean_size": 15.3, "mean_absolute_difference_in_changes_between_members_as_percent_of_their_mean_size": 12.7}, "optB88-vdW against r²SCAN+rVV10": {"on_each_member's_sign": {"agree": 5, "disagree": 0}, "on_each_pair's_order": {"agree": 9, "disagree": 0, "too_close_to_tell": 1}, "mean_difference": 0.036, "mean_absolute_difference_as_percent_of_the_mean_size": 12.4, "mean_absolute_difference_in_changes_between_members_as_percent_of_their_mean_size": 17.2}}}, {"quantity": "the energy of the fastest reaction's top on the layer with one molecule missing, from the reactants, in eV", "methods_and_checks": ["Plane-wave PAW DFT on slabs in the DFT code. Learned potentials proposed the structures, r²SCAN+rVV10 converged them, and any other method is a single point on those. Energies have no zero-point terms. Each member has the fastest of its searched reactions, by transition-state theory at 250 °C and 10 Pa, so the sort can change along the series. A product can fall back until its by-product leaves, or until a further step uses it up, which is assumed to take a second. An H atom that splits off an arriving molecule on a metal is assumed not to return. The layer is one packing in a small periodic cell, on an ideal slab, and a missing molecule repeats in every cell. A real layer has a range of gaps, and boundaries and dirt, and can spread aside to make room. A co-reactant can also change it, as by hydrolysing a silane's remaining ligands. So these numbers don't say whether a real film grows. No barrier in a layer has been checked against a measurement. Forty cases on layers were searched again, from another seed and with twice the effort. In r²SCAN+rVV10, 76 bound states moved by 0.06 eV on average (5% of the binding), and three were lower by 0.2 to 0.9 eV. 126 reactions' tops moved by 0.15 eV (13% of their mean distance from the gas's level): 12 were lower by 0.2 to 1.3 eV, and 14 higher by 0.2 to 1.0. So the fastest rate at 250 °C moved over a hundredfold on 17 of 75 faces. Both searches share their potentials and their rules for sites, and can miss the same path. These are calculated steps on ideal slabs, and no forecast of whether or where a film grows, even where the methods agree. A rule that we built on such steps called 22 of 50 published cases of selective deposition rightly (44%), where always saying “no selectivity” gets 25."], "members": [{"member": "Hf(NMe₂)₄ [tetrakis(dimethylamido)hafnium]", "note": "Hf(NMe₂)₄ → C₈H₂₃HfN₄* + H*, by C–H scission.", "r²SCAN+rVV10": -0.04, "rev-vdW-DF2": 0.34, "optB88-vdW": 0.22}, {"member": "HfCl₄ [hafnium tetrachloride]", "note": "HfCl₄ → HfCl₃* + Cl*. Somewhere on its path inhibitors have moved across the face, with no barrier calculated for that.", "r²SCAN+rVV10": -1.76, "rev-vdW-DF2": -1.45, "optB88-vdW": -1.49}, {"member": "HfCp(NMe₂)₃ [(cyclopentadienyl)tris(dimethylamido)hafnium]", "note": "HfCp(NMe₂)₃ → C₁₁H₂₂HfN₃* + H*, by C–H scission.", "r²SCAN+rVV10": -0.15, "rev-vdW-DF2": 0.06, "optB88-vdW": -0.14}, {"member": "Mo(CO)₆ [hexacarbonylmolybdenum]", "note": "Mo(CO)₆ → Mo(CO)₅* + CO*. It's taken to have no barrier, which DFT didn't test. Somewhere on its path inhibitors have moved across the face, with no barrier calculated for that."}, {"member": "MoCl₅ [molybdenum pentachloride]", "note": "MoCl₅ → MoCl₄* + Cl*, where the product has changes beyond this equation (1 more Cl parted from the Mo). Somewhere on its path other bonds changed too, or an inhibitor was pushed up.", "r²SCAN+rVV10": -4.66, "rev-vdW-DF2": -4.16, "optB88-vdW": -4.2}], "agreement": {"margin": 0.1, "all methods": {"on_each_member's_sign": {"agree": 2, "disagree": 0, "too_close_to_tell": 2}, "on_each_pair's_order": {"agree": 6, "disagree": 0}}, "rev-vdW-DF2 against r²SCAN+rVV10": {"on_each_member's_sign": {"agree": 2, "disagree": 0, "too_close_to_tell": 2}, "on_each_pair's_order": {"agree": 6, "disagree": 0}, "mean_difference": 0.35, "mean_absolute_difference_as_percent_of_the_mean_size": 21.2, "mean_absolute_difference_in_changes_between_members_as_percent_of_their_mean_size": 6.1}, "optB88-vdW against r²SCAN+rVV10": {"on_each_member's_sign": {"agree": 3, "disagree": 0, "too_close_to_tell": 1}, "on_each_pair's_order": {"agree": 6, "disagree": 0}, "mean_difference": 0.25, "mean_absolute_difference_as_percent_of_the_mean_size": 15.1, "mean_absolute_difference_in_changes_between_members_as_percent_of_their_mean_size": 8.8}}}]}